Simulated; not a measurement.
{"formula": "W4Al11", "space_group": "P-1", "property": "plasma frequency and Fermi velocity", "method": {"name": "r²SCAN", "program": "The DFT code and BoltzTraP2 26.3.1", "known_error": "In our tests on 28 metals, its plasma frequencies missed the measured ones by 13% in the median and were mostly too high, most of all in the magnets Fe and FeSn, at 1.7 and 2.6 times the measured."}, "notes": ["BoltzTraP2 interpolated the bands from 484 irreducible k-points. The sums over the Fermi surface are at 300 K, without spin–orbit coupling. The plasma frequency is Drude's, unscreened. All electrons are taken to have one mean free path λ, which isn't calculated. Correlations that make electrons heavier are left out."], "values": {"plasma_frequency_eV": 2.59, "rms_fermi_velocity_1e5_m_per_s": 3.62, "resistivity_times_mean_free_path_1e-16_ohm_m2": 29.5, "lowest_plasma_frequency_eV": 1.83, "highest_plasma_frequency_eV": 3.04, "resistivity_times_mean_free_path_along_best_axis_1e-16_ohm_m2": 23.3, "resistivity_times_mean_free_path_along_worst_axis_1e-16_ohm_m2": 52.0}, "structure": {"cell": {"a": 5.134, "b": 5.292, "c": 9.154, "alpha": 74.23, "beta": 88.44, "gamma": 80.58}, "sites": [["W", "2i", 0.3225, 0.8751, 0.586], ["W", "2i", 0.347, 0.6025, 0.1272], ["Al", "1a", 0, 0, 0], ["Al", "2i", 0.0796, 0.8527, 0.3157], ["Al", "2i", 0.1348, 0.56, 0.871], ["Al", "2i", 0.1481, 0.3183, 0.3755], ["Al", "2i", 0.4086, 0.349, 0.6311], ["Al", "2i", 0.4987, 0.0833, 0.1347]], "relaxed_in": "r²SCAN", "starting_structure": "a guess, made by putting other elements into another crystal's structure, and relaxing or resizing it with learned potentials"}, "ground_state": {"method": "r²SCAN", "program": "dft", "energy_above_hull_meV_per_atom": 64, "magnetic_order": "none"}, "notes_on_the_results": {"notes": ["The plasma frequency is 3.04 eV at 5° from b, 2.74 at 10° from the normal to the bc plane and 1.83 at 10° from the normal to the ab plane, with a root mean square of 2.59. On their own k-mesh, these sums have 0.31 states per eV and atom at the Fermi level.", "The resistivity times λ is 23.3 × 10⁻¹⁶ Ω m² at 10° from [1−10], 25.3 at 6° from [110] and 52.0 at 6° from the normal to the ab plane, with a harmonic mean of 29.5."]}, "run_times": {"this_property": ["r²SCAN single point with band energies, 3 runs (15 atoms, 216 k-points): from 14 s (bands at 190 k-points) to 21 s (bands at 320 k-points) on 16 vCPUs (AMD EPYC), summing to 56 s.", "BoltzTraP2, band interpolation and Boltzmann transport, 2 runs (15 atoms): 3 s (4 bands, 190 irreducible k-points) and 4 s (5 bands, 484 irreducible k-points) on 4 vCPUs (AMD EPYC).", "Together these used 15 vCPU-minutes."]}}